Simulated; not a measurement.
{"material": "P-31c Ti₃O(0001) on R-3m SnSb₂Te₄(0001)", "family": "metals on semiconductors and insulators", "design": {"substrate": "SnSb2Te4", "film": "Ti3O", "fit": 1}, "method": "One abrupt interface between two stoichiometric slabs in vacuum, at 0 K, with the film strained to the substrate. Indices are on the axes of each space group's standard setting. Each crystal was relaxed beforehand in r²SCAN+rVV10 in VASP. The learned potential PET-MAD ranked its faces and endings, and with D3 chose the arrangement, and but for magnetic metals and some other magnets set the film's thinning and inner displacements and each slab's far face, which DFT holds as they are. r²SCAN+rVV10 in our DFT code (PAW, 480 eV, dipole correction) relaxed up to 6 Å on each side of the interface, and the same atoms of each slab alone, for up to three pairs of endings. The values are those of the pair with the highest work of separation less the cost of its two cuts, which is the potential's less what the bare slabs gain in DFT. Band edges are those of the unstrained bulk crystals in HSE06, plus any spin–orbit shift from r²SCAN in VASP, lined up by the atoms' potentials in each slab's middle, and followed to the interface along any field there.", "check_against_measurements": {"summary": "The barriers were compared with published measurements on 249 pairs, whatever face was measured and with a pair's two barriers related by its measured gap, and were 0.45 eV off for electrons and 0.53 for holes (root mean square), with the largest misses on wide gaps. Their differences between two substrates under one metal beat predicting none, though for electrons only narrowly without the gaps of over 5 eV, but those between two metals on one substrate didn't: they were 0.44 eV off against 0.38, though 70% of those measured at 0.2 eV or more had the right sign. The works were compared with those of 62 pairs, mostly from liquid drops on ceramics or glass and then raised by 28% (the median by which the solid metals' calculated surface energies exceed their liquids' measured surface tensions), and were 0.76 J/m² too high on average, most of all on nitrides, SiC and diamond, and their differences were worse than predicting none (1.04 against 0.54 J/m²). The dipole is unchecked. Where two metals' barriers were calculated to differ by 0.65 eV or more, the measured difference was typically a third of that, so a ranking of metals is the calculation's, and may not hold in real contacts. The 25 electron barriers that were calculated at 0.6 eV or less, with 1.5 eV or more for holes, were 0.5 eV too low on average. About a fifth of the library was added after this comparison: most of its magnets, ordered alloys and semimetals, every crystal of over 24 atoms, and those with Pr, Nd or a noble gas. Eleven electron barriers with those metals, seven of them Cr's, were then 0.77 eV off, or 0.43 without Cr on BN, which was 2.2 eV too low. Three more were stopped unfinished.", "properties": {"electron barrier": {"bar": "missed, with an error in a change of substrate of 0.63 eV, against a bar of 0.40 and 1.31 for predicting no change", "least_change_taken_as_resolved": "0.65 eV"}, "hole barrier": {"bar": "missed, with an error in a change of substrate of 0.80 eV, against a bar of 0.40 and 1.71 for predicting no change", "least_change_taken_as_resolved": "0.8 eV"}}, "failed": {"a barrier's change between two metals on one substrate": "an error of 0.44 eV, against a bar of 0.40 and 0.38 for predicting no change", "work of separation": "an error in a change of 1.04 J/m², against a bar of 0.45 and 0.54 for predicting no change"}}, "known_limit": "Against measurements of liquid metals on crystals with a gap, this method's works of separation did worse than predicting no change. They are those of ideal, clean faces, and can be many times the measured ones, above all on diamond, SiC and nitrides. Our DFT code often warns that a k-mesh, which is shifted off Γ, lacks the crystal's symmetry. For 107 bulk crystals with that warning, the HSE06 gaps were within 0.1 eV of VASP's. Its effect on the slabs is untested.", "warnings": ["Spin–orbit coupling may close or invert SnSb₂Te₄'s gap, which these edges don't allow for, so they may be out by a few tenths of an eV.", "Nothing tests how far the two crystals would react in time, or whether this interface could be grown. Other faces, endings or oxygen contents can give very different values."], "caution": "Some of these results are doubtful; see the notes after them.", "substrate": {"formula": "SnSb2Te4", "space_group": "R-3m", "lattice_lengths_A": [4.333, 4.333, 42.31], "face": "(0001)", "cells_in_the_ending": 1, "outer_planes_before_relaxing": "Te, Sb at 1.7 Å", "on_the_relaxed_bare_face": "each element's outermost atom lies at a depth of 0.0 Å for Te, 1.7 Å for Sb and 5.5 Å for Sn", "hse06_gap_eV": 0.22, "r2scan_rvv10_gap_without_spin_orbit_coupling_eV": 0.43, "spin_orbit_coupling_included": true, "bare_ionisation_energy_eV": 4.8, "bare_electron_affinity_eV": 4.58}, "film": {"formula": "Ti3O", "space_group": "P-31c", "lattice_lengths_A": [5.127, 5.127, 9.462], "face": "(0001)", "cells_in_the_ending": 1, "outer_planes_before_relaxing": "Ti₃, Ti₃ at 2.2 Å", "on_the_relaxed_bare_face": "each element's outermost atom lies at a depth of 0.0 Å for Ti and 3.5 Å for O", "note": "The lattice lengths are the unstrained crystal's, and the bare levels the strained film's.", "bare_work_function_eV": 4.82}, "fit": "3 cells of Ti₃O(0001) on 4 of SnSb₂Te₄(0001), with [10-10] along [1-210], in 65.0 Å² and 128 atoms; the film is strained by −2.4% and −2.4% in the plane and +1.6% along its normal", "values": {"electron_barrier_eV": -0.29, "hole_barrier_eV": 0.51, "work_of_separation_J_per_m2": 1.77, "shortest_distance_across_A": 2.67, "interface_dipole_eV": 0.54}, "standard_errors": {"electron_barrier_eV": 0.29, "hole_barrier_eV": 0.29, "interface_dipole_eV": 0.29}, "definitions": {"electron_barrier_eV": "The substrate's conduction edge less the Fermi level.", "hole_barrier_eV": "The Fermi level less the substrate's valence edge.", "work_of_separation_J_per_m2": "The energy to part the interface into two relaxed slabs, with the film still strained.", "shortest_distance_across_A": "The shortest distance between an atom of the substrate and one of the film.", "interface_dipole_eV": "How far joining raises the film's levels against the substrate's, from where a common vacuum level puts them.", "standard_errors": "Rough allowances for tied endings, a field in a slab, charge in r²SCAN's bands or a semimetal's gap on the k-mesh. They aren't statistical, and leave out the method's own error."}, "search": ["the learned potential PET-MAD, with D3's dispersion, relaxed 48 placings of 3 pairs of endings, and has a work of separation of 2.20 J/m² for this one", "SnSb₂Te₄ ends, before relaxing and in one cell of its face, in Te, Sb at 1.7 Å", "Ti₃O ends, before relaxing and in one cell of its face, in Ti₃, Ti₃ at 2.2 Å"], "other_endings": ["in the same DFT with Ti₃O ending in O, Ti₃ at 1.3 Å (the cut goes through a plane of O₂, and leaves it partly filled, with O), which ranks 0.81 J/m² behind: electron barrier −0.13 eV, hole barrier 0.35 eV, dipole −0.30 eV and work of separation 0.85 J/m², with a bare work function of 4.15 eV for Ti₃O and Ti–Te nearest across (its joined cell's furthest atom, of Te, moved 1.57 Å; less sure, for a negative barrier and a rearranged joined cell)"], "bonding": "shortest distance across 2.67 Å (Ti–Te, the film's atom first); contacts within 1.17 times their covalent radii and 0.7 Å of both atoms' shortest: Ti–Te 18.5 per nm² at 2.67–3.06 Å", "structure": {"cell_A": [[8.666, 0.0, 0.0], [-4.333, 7.505, 0.0], [0.0, 0.0, 53.76]], "symbols": "Te Sb Te Sn Te Sb Te Te Sb Te Sn Te Sb Te Te Sb Te Sn Te Sb Te Te Sb Te Sn Te Sb Te Te Sb Te Sn Te Sb Te Te Sb Te Sn Te Sb Te Te Sb Te Sn Te Sb Te Te Sb Te Sn Te Sb Te O O Ti Ti Ti Ti Ti Ti O O Ti Ti Ti Ti Ti Ti O O Ti Ti Ti Ti Ti Ti O O Ti Ti Ti Ti Ti Ti O O Ti Ti Ti Ti Ti Ti O O Ti Ti Ti Ti Ti Ti O O Ti Ti Ti Ti Ti Ti O O Ti Ti Ti Ti Ti Ti O O Ti Ti Ti Ti Ti Ti", "substrate_atoms": 56, "positions_from_the_learned_potential_A": [[2.17, 1.25, 6.63], [0.0, 0.01, 8.3], [-0.0, 2.5, 10.28], [2.17, 1.25, 12.15], [0.0, 0.0, 14.04], [-0.0, 2.5, 16.01], [2.17, 1.25, 17.67], [0.0, 0.0, 20.74], [0.0, 2.5, 22.4], [2.17, 1.25, 24.38], [0.0, 0.0, 26.26], [-0.05, 2.47, 28.27], [2.16, 1.26, 30.11], [2.17, 3.75, 32.1], [0.0, 5.01, 6.63], [-2.16, 3.76, 8.3], [-2.17, 6.26, 10.28], [0.0, 5.0, 12.15], [-2.17, 3.75, 14.04], [-2.17, 6.25, 16.01], [-0.0, 5.0, 17.67], [-2.17, 3.75, 20.74], [-2.17, 6.25, 22.4], [-0.0, 5.0, 24.38], [-2.17, 3.75, 26.26], [-2.17, 6.25, 28.39], [0.0, 4.99, 30.11], [-0.17, 7.41, 32.03], [6.5, 1.25, 6.63], [4.34, 0.01, 8.3], [4.33, 2.5, 10.28], [6.5, 1.25, 12.15], [4.33, 0.0, 14.04], [4.33, 2.5, 16.01], [6.5, 1.25, 17.67], [4.33, 0.0, 20.74], [4.33, 2.5, 22.4], [6.5, 1.25, 24.38], [4.33, 0.0, 26.26], [4.37, 2.48, 28.27], [6.49, 1.23, 30.03], [-2.16, 3.88, 32.01], [4.33, 5.01, 6.63], [2.17, 3.76, 8.3], [2.16, 6.26, 10.28], [4.33, 5.0, 12.15], [2.17, 3.75, 14.04], [2.17, 6.25, 16.01], [4.33, 5.0, 17.67], [2.17, 3.75, 20.74], [2.17, 6.25, 22.4], [4.33, 5.0, 24.38], [2.17, 3.75, 26.26], [2.16, 6.29, 28.26], [4.32, 5.0, 30.12], [-4.17, 7.43, 32.02], [5.03, 3.68, 47.12], [3.59, 1.18, 47.13], [-0.7, 7.04, 46.15], [2.14, 1.97, 46.15], [4.99, 2.04, 46.15], [6.47, 2.84, 43.88], [7.92, 0.36, 43.88], [5.05, 0.34, 43.88], [5.03, 3.68, 42.62], [6.48, 1.18, 42.61], [5.05, 2.03, 41.33], [2.13, 7.03, 41.33], [-0.74, 2.0, 41.33], [5.01, 0.34, 39.12], [3.61, 2.84, 39.1], [2.15, 0.36, 39.11], [5.04, 3.72, 37.82], [3.56, 1.17, 37.82], [-0.73, 7.02, 36.53], [2.15, 1.99, 36.5], [5.02, 2.03, 36.66], [6.48, 2.8, 34.47], [7.86, 0.38, 34.48], [5.1, 0.38, 34.49], [0.7, 1.18, 47.12], [3.59, 6.18, 47.13], [3.63, 4.54, 46.15], [2.14, 6.97, 46.15], [-3.68, 7.04, 46.15], [2.13, 0.34, 43.88], [-0.75, 5.36, 43.88], [5.05, 5.35, 43.88], [0.7, 1.18, 42.62], [-2.19, 6.19, 42.61], [-3.62, 7.03, 41.33], [-2.21, 4.52, 41.33], [-0.74, 7.0, 41.33], [5.03, 5.35, 39.11], [7.95, 0.34, 39.12], [2.15, 5.37, 39.1], [0.73, 1.16, 37.82], [3.62, 6.17, 37.82], [3.62, 4.54, 36.51], [2.15, 7.0, 36.67], [-3.64, 7.02, 36.52], [2.16, 0.28, 34.21], [-0.78, 5.39, 34.17], [5.07, 5.39, 34.16], [0.7, 6.18, 47.12], [-0.75, 3.68, 47.13], [-0.7, 2.04, 46.15], [-2.19, 4.47, 46.15], [0.66, 4.54, 46.15], [2.13, 5.34, 43.88], [3.58, 2.86, 43.88], [0.71, 2.84, 43.88], [0.7, 6.18, 42.62], [2.14, 3.68, 42.61], [0.71, 4.53, 41.33], [2.13, 2.02, 41.33], [3.59, 4.5, 41.33], [0.69, 2.84, 39.09], [-0.73, 5.34, 39.11], [6.48, 2.88, 39.11], [0.67, 6.17, 37.82], [-0.74, 3.72, 37.82], [-0.72, 2.03, 36.65], [-2.19, 4.53, 36.51], [0.68, 4.53, 36.5], [2.15, 5.45, 34.36], [3.67, 2.81, 34.34], [0.63, 2.8, 34.31]], "relaxed_positions_A": [[2.17, 1.25, 6.63], [0.0, 0.01, 8.3], [-0.0, 2.5, 10.28], [2.17, 1.25, 12.15], [0.0, 0.0, 14.04], [0.0, 2.5, 16.01], [2.17, 1.25, 17.67], [0.0, 0.0, 20.74], [0.0, 2.5, 22.4], [2.17, 1.25, 24.38], [0.0, 0.0, 26.26], [-0.03, 2.48, 28.13], [2.15, 1.25, 30.18], [2.2, 3.74, 32.1], [0.0, 5.01, 6.63], [-2.16, 3.76, 8.3], [-2.17, 6.26, 10.28], [0.0, 5.0, 12.15], [-2.17, 3.75, 14.04], [-2.17, 6.25, 16.01], [0.0, 5.0, 17.67], [-2.17, 3.75, 20.74], [-2.17, 6.25, 22.4], [0.0, 5.0, 24.38], [-2.17, 3.75, 26.26], [-2.15, 6.25, 28.39], [-0.05, 5.01, 30.19], [-0.14, 7.43, 32.03], [6.5, 1.25, 6.63], [4.34, 0.01, 8.3], [4.33, 2.5, 10.28], [6.5, 1.25, 12.15], [4.33, 0.0, 14.04], [4.33, 2.5, 16.01], [6.5, 1.25, 17.67], [4.33, 0.0, 20.74], [4.33, 2.5, 22.4], [6.5, 1.25, 24.38], [4.33, 0.0, 26.26], [4.37, 2.47, 28.12], [6.48, 1.23, 29.95], [-2.19, 3.85, 32.02], [4.33, 5.01, 6.63], [2.17, 3.76, 8.3], [2.16, 6.26, 10.28], [4.33, 5.0, 12.15], [2.17, 3.75, 14.04], [2.17, 6.25, 16.01], [4.33, 5.0, 17.67], [2.17, 3.75, 20.74], [2.17, 6.25, 22.4], [4.33, 5.0, 24.38], [2.17, 3.75, 26.26], [2.17, 6.28, 28.13], [4.33, 5.02, 30.17], [-4.23, 7.43, 32.01], [5.03, 3.69, 47.15], [3.58, 1.19, 47.16], [-0.71, 7.06, 46.18], [2.14, 1.98, 46.18], [4.99, 2.05, 46.18], [6.46, 2.85, 43.91], [7.91, 0.37, 43.91], [5.04, 0.36, 43.91], [5.03, 3.69, 42.65], [6.47, 1.2, 42.64], [5.04, 2.04, 41.36], [2.12, 7.04, 41.37], [-0.75, 2.01, 41.37], [5.01, 0.34, 39.14], [3.61, 2.85, 39.13], [2.15, 0.37, 39.14], [5.03, 3.71, 37.85], [3.57, 1.18, 37.86], [-0.74, 7.03, 36.56], [2.15, 1.99, 36.52], [5.01, 2.04, 36.65], [6.49, 2.81, 34.5], [7.88, 0.38, 34.5], [5.08, 0.38, 34.51], [0.7, 1.19, 47.15], [3.58, 6.2, 47.16], [3.62, 4.56, 46.18], [2.14, 6.99, 46.18], [-3.68, 7.05, 46.18], [2.13, 0.35, 43.91], [-0.75, 5.38, 43.91], [5.04, 5.36, 43.91], [0.7, 1.19, 42.65], [-2.19, 6.2, 42.64], [-3.62, 7.04, 41.36], [-2.21, 4.54, 41.37], [-0.75, 7.01, 41.37], [5.02, 5.35, 39.14], [7.95, 0.34, 39.14], [2.15, 5.37, 39.13], [0.73, 1.19, 37.85], [3.61, 6.18, 37.86], [3.63, 4.55, 36.52], [2.14, 7.01, 36.66], [-3.64, 7.03, 36.55], [2.16, 0.32, 34.23], [-0.77, 5.38, 34.2], [5.07, 5.38, 34.19], [0.7, 6.2, 47.15], [-0.75, 3.7, 47.16], [-0.71, 2.06, 46.18], [-2.2, 4.49, 46.18], [0.65, 4.55, 46.18], [2.13, 5.36, 43.91], [3.58, 2.87, 43.91], [0.71, 2.86, 43.91], [0.7, 6.2, 42.65], [2.14, 3.7, 42.64], [0.71, 4.54, 41.36], [2.12, 2.04, 41.37], [3.59, 4.51, 41.37], [0.69, 2.85, 39.13], [-0.73, 5.35, 39.14], [6.48, 2.88, 39.14], [0.69, 6.18, 37.86], [-0.74, 3.71, 37.86], [-0.72, 2.04, 36.65], [-2.19, 4.53, 36.55], [0.66, 4.55, 36.52], [2.15, 5.44, 34.38], [3.66, 2.82, 34.35], [0.65, 2.84, 34.35]], "largest_force_eV_per_A": 0.053}, "notes_on_the_results": {"warnings": ["The Fermi level has reached r²SCAN's own conduction band, whose carriers hold it back, so the barriers are less sure. The edges are read just behind the relaxed atoms.", "A negative barrier's size isn't reliable, since the edges were corrected after the charge had settled, and the k-mesh misses the band's extremum. It means that there is little or no barrier, and that the other is about the gap."]}, "run_times": ["structure search with the learned potential PET-MAD and D3 (128 atoms): 285 s on 16 vCPUs (AMD EPYC).", "r²SCAN+rVV10 potentials and edges of a bulk crystal in our DFT code (7 atoms): 6 s on 16 vCPUs (AMD EPYC).", "HSE06 band edges of a bulk crystal in our DFT code (7 atoms): 11 s on 16 vCPUs (AMD EPYC).", "r²SCAN+rVV10 relaxation of a slab in our DFT code, 5 runs (56 to 128 atoms): 40 to 548 s each on 16 vCPUs (AMD EPYC, Intel Xeon).", "r²SCAN+rVV10 single point of a slab in our DFT code, 5 runs (56 to 128 atoms): 35 to 634 s each on 16 vCPUs (AMD EPYC, Intel Xeon)."]}